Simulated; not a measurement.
{"subject": "Diffusion of S in place of Si, with one Si vacancy, along the Σ11 (113)[1-10] symmetric tilt boundary of CoSi2 (fluorite)", "series": ["Vacancies, alone or with a guest, diffusing along the Σ11 (113)[1-10] symmetric tilt boundary of CoSi2 (fluorite), in which the moving element changes", "Diffusion of S in place of Si, with one Si vacancy, along grain boundaries of CoSi2 (fluorite), in which the boundary changes"], "method": "Plane-wave PAW r²SCAN, at a cutoff of 510 eV, with no spin–orbit coupling, zero-point energy, tunnelling or entropy. The periodic cell has 180 sites and one defect, 8.4 Å from its images. Its size is fixed, as are the atoms at its second boundary, 12.1 Å away. The perfect crystal's cell has 96 sites, and meshes that are about as dense. A learned potential proposed the defect's forms and the hops between them, some of several atoms at once, within about 4.5 Å of the boundary. An optimiser of ours then relaxed on r²SCAN's forces the forms that might be lowest, and the forms and saddles of the lowest routes, aiming at 0.03 eV/Å, on 4 k-points and with a Gaussian smearing of 0.25 eV. Those runs had no spin. It passed by those of the host's hops that the potential, corrected by the case's DFT results, put about 0.3 eV or more under their route's top. Hops in which atoms pass from site to site in a ring round the cell, or that take an antisite about half its width from the rest of the defect, were left out. Each relaxed hop was traced from end to end, in steps that move no atom by more than about 1 Å, so a short one may have no points but its ends and its top. No frequencies were calculated. Each energy is a single point on 25 k-points, with a search for lower electronic states, extrapolated from a smearing of 0.15 eV. There the program solves a few k-points and interpolates to the rest, and the search's trials take a coarser mesh. The other methods are such single points on r²SCAN's deciding structures, on 25 k-points, scaled to their own volume of CoSi2: PBEsol (390 eV, lengths × 0.9993) and RPBE (390 eV, lengths × 1.0144). Lengths, charges and moments are r²SCAN's. A route is a chain of hops that carries S on without end, at least partly along the named direction, and its migration barrier is its highest point over that defect's lowest form. A guest and its vacancy or extra atom travel together, within about half the cell's width, so routes on which they part are left out. Of the host's atoms only Si was sent from site to site, so forms and routes with antisites weren't sought, though any that turned up count. They could raise or lower the barrier. Each migration barrier counts from the lowest state in its own cell, so where the boundary binds the mover it can have a higher one than the crystal and still carry more.", "known_errors": "In random cases without a gap, a second search, twice as hard and on another potential, changed the easiest direction's value by 0.03 eV on average (2% of the mean value), and by over 0.1 eV in 4 of 32, and the other direction's by 0.02 eV on average (1% of the mean value), and by over 0.1 eV in 3 of 32. In tests, mostly of metals' grain boundaries, a new search in a cell of about twice the area changed the easiest direction's value by 0.15 eV on average (8% of the mean value), and by over 0.1 eV in 7 of 12, and the other direction's by 0.13 eV on average (6% of the mean value), and by over 0.1 eV in 3 of 11. One ordered boundary or interface at 0 K isn't a real one, which is more disordered and has many routes. ", "lab_check": "Too few measurements could be compared to pass or fail our migration barriers in conducting compounds. The mean error of r²SCAN was 1.56 eV for 3 loosely measured activation energies of guests in films of TiN (205% of their size, with all of ours too high). Such measurements disagree widely, and a film may have open gaps between its grains.", "clean_boundary": {"method": "r²SCAN", "crystal": "fluorite", "sigma": 11, "disorientation_deg": 50.48, "energy_J_m2": 1.024, "excess_volume_A": 0.06, "roomiest_hole_radius_A": 2.29, "roomiest_hole_radius_in_the_bulk_A": 2.3, "repeat_in_coincidence_cells": 2, "found_by": "A search of 2,272 trials on interatomic potentials, ranked by the learned PET-MAD, varied the grains' slide, the boundary's number of atoms and its repeat, at the crystal's composition. r²SCAN relaxed the lowest candidates, and this is the lowest of those that ended soundly, or the simplest that ties with it."}, "doubts": ["At the boundary a lone Si vacancy's lowest form has antisites in r²SCAN. Those weren't sought systematically beside the guest, so the pair may be only metastable, and its values don't compare with that vacancy's."], "in_the_perfect_crystal": [{"defect": "S in place of Si, with one Si vacancy", "searched": {"PET-MAD": {"starts": 97, "forms": 7, "paths": 15}, "r²SCAN": {"forms": 2, "paths": 2}}, "forms": [{"form": "A", "S": {"neighbours_A": {"Co": [2.19, 2.19, 2.21, 2.21], "Si": [2.73, 2.73, 2.73, 2.73, 2.81]}, "next_atom_beyond_those_A": 3.69, "Voronoi_volume_A3": 13.9, "from_the_nearest_Si_site_A": 0.05, "Bader_charge_e": -0.68}, "emptiest_Si_site_before_it_was_emptied": {"neighbours_A": {"Co": [2.3, 2.3, 2.3, 2.3], "Si": [2.66, 2.66, 2.66, 2.66, 2.66, 2.66]}, "next_atom_beyond_those_A": 3.76, "Voronoi_volume_A3": 13.5}, "nearest_atom_to_that_site_now_A": 2.16, "S_to_that_A": 2.61, "over_the_lowest_form_eV": {"r²SCAN": 0.0}}], "main_hops": [{"hop": 1, "between_forms": ["A", "one that isn't listed"], "atoms_that_move_A": [["Si", 2.75]], "Si_at_the_top": {"neighbours_A": {"Co": [2.13, 2.15]}, "next_atom_beyond_those_A": 2.55, "Voronoi_volume_A3": 15.5, "Bader_charge_e": 0.75}, "top_over_the_lowest_form_eV": {"r²SCAN": 2.04}}, {"hop": 2, "between_forms": ["A", "A"], "atoms_that_move_A": [["S", 2.56]], "S_at_the_top": {"neighbours_A": {"Co": [2.11, 2.11]}, "next_atom_beyond_those_A": 2.46, "Voronoi_volume_A3": 15.0, "Bader_charge_e": -0.64}, "top_over_its_two_ends_eV": {"r²SCAN": [2.08, 2.08]}, "top_over_the_lowest_form_eV": {"r²SCAN": 2.08}}], "lowest_route_in_any_direction": {"hops_in_a_repeat": 6, "repeat_A": 3.76, "highest_hop": 2, "migration_barrier_eV": {"r²SCAN": 2.08, "PBEsol": 1.86, "RPBE": 1.73}}}], "at_the_boundary": [{"defect": "S in place of Si, with one Si vacancy", "searched": {"PET-MAD": {"starts": 686, "forms": 386, "paths": 771}, "r²SCAN": {"forms": 44, "paths": 33, "further_tops_looked_at": 18}}, "forms": [{"form": "A", "S": {"height_A": 1.05, "neighbours_A": {"Co": [2.15, 2.16, 2.3], "Si": [2.17, 2.55, 2.62, 2.66]}, "next_atom_beyond_those_A": 2.98, "Voronoi_volume_A3": 13.3, "from_the_nearest_Si_site_A": 0.11}, "emptiest_Si_site_before_it_was_emptied": {"height_A": 1.13, "neighbours_A": {"Co": [2.2, 2.22, 2.46, 2.47], "Si": [2.27, 2.46, 2.52, 2.63, 2.68, 2.71]}, "next_atom_beyond_those_A": 3.42, "Voronoi_volume_A3": 12.1}, "nearest_atom_to_that_site_now_A": 1.98, "S_to_that_A": 4.31, "over_the_lowest_form_eV": {"r²SCAN": 0.0}}, {"form": "B", "S": {"height_A": 0.02, "neighbours_A": {"Co": [2.13, 2.16, 2.21], "Si": [2.16]}, "next_atom_beyond_those_A": 2.93, "Voronoi_volume_A3": 14.9, "from_the_nearest_Si_site_A": 0.7}, "emptiest_Si_site_before_it_was_emptied": {"height_A": 1.13, "neighbours_A": {"Co": [2.2, 2.22, 2.46, 2.47], "Si": [2.27, 2.46, 2.52, 2.63, 2.68, 2.71]}, "next_atom_beyond_those_A": 3.42, "Voronoi_volume_A3": 12.1}, "nearest_atom_to_that_site_now_A": 2.05, "S_to_that_A": 2.08, "over_the_lowest_form_eV": {"r²SCAN": 0.05}}, {"form": "C", "S": {"height_A": 0.04, "neighbours_A": {"Co": [2.12, 2.15, 2.21], "Si": [2.15]}, "next_atom_beyond_those_A": 2.96, "Voronoi_volume_A3": 14.8, "from_the_nearest_Si_site_A": 0.73}, "emptiest_Si_site_before_it_was_emptied": {"height_A": 1.13, "neighbours_A": {"Co": [2.2, 2.22, 2.46, 2.47], "Si": [2.27, 2.46, 2.52, 2.63, 2.68, 2.71]}, "next_atom_beyond_those_A": 3.42, "Voronoi_volume_A3": 12.1}, "nearest_atom_to_that_site_now_A": 2.01, "S_to_that_A": 2.01, "over_the_lowest_form_eV": {"r²SCAN": 0.08}}, {"form": "D", "S": {"height_A": 0.95, "neighbours_A": {"Co": [2.12, 2.12, 2.18], "Si": [2.18]}, "next_atom_beyond_those_A": 2.59, "Voronoi_volume_A3": 14.0, "from_the_nearest_Si_site_A": 0.79}, "emptiest_Si_site_before_it_was_emptied": {"height_A": 0.04, "neighbours_A": {"Co": [2.28, 2.31, 2.34, 2.4], "Si": [2.57, 2.71, 2.73, 2.78, 2.81, 2.84]}, "next_atom_beyond_those_A": 3.5, "Voronoi_volume_A3": 14.8}, "nearest_atom_to_that_site_now_A": 2.06, "S_to_that_A": 2.06, "over_the_lowest_form_eV": {"r²SCAN": 1.24}}, {"form": "E", "S": {"height_A": 0.98, "neighbours_A": {"Si": [2.2, 2.39, 2.53], "Co": [2.22, 2.22, 2.26]}, "next_atom_beyond_those_A": 2.84, "Voronoi_volume_A3": 12.9, "from_the_nearest_Si_site_A": 0.34}, "emptiest_Si_site_before_it_was_emptied": {"height_A": 0.04, "neighbours_A": {"Co": [2.28, 2.31, 2.34, 2.4], "Si": [2.57, 2.71, 2.73, 2.78, 2.81, 2.84]}, "next_atom_beyond_those_A": 3.5, "Voronoi_volume_A3": 14.8}, "nearest_atom_to_that_site_now_A": 1.72, "S_to_that_A": 2.82, "host_atoms_well_off_their_sites": 1, "over_the_lowest_form_eV": {"r²SCAN": 1.41}}, {"form": "F", "S": {"height_A": 2.13, "neighbours_A": {"Co": [2.21, 2.28, 2.32], "Si": [2.29, 2.55, 2.75]}, "next_atom_beyond_those_A": 3.04, "Voronoi_volume_A3": 15.8, "from_the_nearest_Si_site_A": 0.96}, "emptiest_Si_site_before_it_was_emptied": {"height_A": 1.49, "neighbours_A": {"Co": [2.26, 2.41, 2.42, 2.43], "Si": [2.49, 2.52, 2.6, 2.63, 2.83]}, "next_atom_beyond_those_A": 3.09, "Voronoi_volume_A3": 13.7}, "nearest_atom_to_that_site_now_A": 1.94, "S_to_that_A": 1.94, "over_the_lowest_form_eV": {"r²SCAN": 1.43}}, {"form": "G", "S": {"height_A": 1.48, "neighbours_A": {"Co": [2.23, 2.33, 2.47, 2.5], "Si": [2.46, 2.71, 2.78]}, "next_atom_beyond_those_A": 2.91, "Voronoi_volume_A3": 15.7, "from_the_nearest_Si_site_A": 0.1}, "emptiest_Si_site_before_it_was_emptied": {"height_A": 2.29, "neighbours_A": {"Co": [2.28, 2.3, 2.32, 2.58], "Si": [2.57, 2.63, 2.63, 2.71, 2.71, 2.71]}, "next_atom_beyond_those_A": 3.45, "Voronoi_volume_A3": 13.8}, "nearest_atom_to_that_site_now_A": 2.23, "S_to_that_A": 2.57, "over_the_lowest_form_eV": {"r²SCAN": 1.57}}, {"form": "H", "S": {"height_A": 1.43, "neighbours_A": {"Co": [2.2, 2.29, 2.38, 2.4], "Si": [2.51, 2.54, 2.74, 2.77]}, "next_atom_beyond_those_A": 2.96, "Voronoi_volume_A3": 13.7, "from_the_nearest_Si_site_A": 0.09}, "emptiest_Si_site_before_it_was_emptied": {"height_A": 1.38, "neighbours_A": {"Co": [2.3, 2.42, 2.45, 2.46], "Si": [2.54, 2.57, 2.6, 2.63, 2.86, 2.95]}, "next_atom_beyond_those_A": 3.6, "Voronoi_volume_A3": 14.2}, "nearest_atom_to_that_site_now_A": 2.27, "S_to_that_A": 3.85, "over_the_lowest_form_eV": {"r²SCAN": 1.91}}], "main_hops": [{"hop": 1, "between_forms": ["one that isn't listed", "one that isn't listed"], "atoms_that_move_A": [["Si", 1.4], ["S", 0.8]], "S_at_the_top": {"height_A": 1.12, "neighbours_A": {"Co": [2.15, 2.21, 2.31, 2.68], "Si": [2.18, 2.45, 2.52]}, "next_atom_beyond_those_A": 2.78, "Voronoi_volume_A3": 12.5, "moment_muB": -0.0}, "top_over_the_lowest_form_eV": {"r²SCAN": 1.6}}, {"hop": 2, "between_forms": ["one that isn't listed", "one that isn't listed"], "atoms_that_move_A": [["Si", 2.22], ["S", 0.81]], "S_at_the_top": {"height_A": 0.01, "neighbours_A": {"Co": [2.22, 2.26, 2.26, 2.28]}, "next_atom_beyond_those_A": 2.6, "Voronoi_volume_A3": 15.5}, "top_over_the_lowest_form_eV": {"r²SCAN": 1.61}}, {"hop": 3, "between_forms": ["one that isn't listed", "one that isn't listed"], "atoms_that_move_A": [["Si", 2.18]], "Si_at_the_top": {"height_A": 1.61, "neighbours_A": {"Co": [2.15, 2.28]}, "next_atom_beyond_those_A": 2.56, "Voronoi_volume_A3": 15.3, "moment_muB": -0.0}, "top_over_the_lowest_form_eV": {"r²SCAN": 1.62}}, {"hop": 4, "between_forms": ["D", "E"], "atoms_that_move_A": [["Si", 1.35], ["S", 1.05]], "S_at_the_top": {"height_A": 1.11, "neighbours_A": {"Co": [2.16, 2.2, 2.32, 2.68], "Si": [2.17, 2.42, 2.59]}, "next_atom_beyond_those_A": 2.78, "Voronoi_volume_A3": 12.6, "moment_muB": -0.0}, "top_over_its_two_ends_eV": {"r²SCAN": [0.39, 0.21]}, "top_over_the_lowest_form_eV": {"r²SCAN": 1.63}}, {"hop": 5, "between_forms": ["G", "F"], "atoms_that_move_A": [["S", 1.86]], "S_at_the_top": {"height_A": 1.71, "neighbours_A": {"Co": [2.14, 2.21], "Si": [2.16]}, "next_atom_beyond_those_A": 2.87, "Voronoi_volume_A3": 17.2}, "top_over_its_two_ends_eV": {"r²SCAN": [0.62, 0.76]}, "top_over_the_lowest_form_eV": {"r²SCAN": 2.19}}, {"hop": 6, "between_forms": ["one that isn't listed", "one that isn't listed"], "atoms_that_move_A": [["Si", 2.38]], "Si_at_the_top": {"height_A": 1.26, "neighbours_A": {"Co": [2.21, 2.27]}, "next_atom_beyond_those_A": 2.53, "Voronoi_volume_A3": 17.4}, "top_over_the_lowest_form_eV": {"r²SCAN": 2.46}}, {"hop": 7, "between_forms": ["G", "H"], "atoms_that_move_A": [["Si", 2.54]], "Si_at_the_top": {"height_A": 1.59, "neighbours_A": {"Co": [2.17, 2.23]}, "next_atom_beyond_those_A": 2.51, "Voronoi_volume_A3": 17.5}, "top_over_its_two_ends_eV": {"r²SCAN": [0.93, 0.6]}, "top_over_the_lowest_form_eV": {"r²SCAN": 2.51}}], "lowest_route_along_[1-10]": {"hops_in_a_repeat": 19, "repeat_A": {"[1-10]": 7.52, "[33-2]": 0.0}, "highest_hop": 4, "migration_barrier_eV": {"r²SCAN": 1.63, "PBEsol": 1.63, "RPBE": 1.43}}, "lowest_route_along_[33-2]": {"hops_in_a_repeat": 23, "repeat_A": {"[1-10]": 1.88, "[33-2]": 6.23}, "highest_hop": 7, "migration_barrier_eV": {"r²SCAN": 2.51, "PBEsol": 2.45, "RPBE": 2.1}}}], "result": {"in the perfect crystal": {"migration_barrier_eV": {"r²SCAN": 2.08, "PBEsol": 1.86, "RPBE": 1.73}}, "along [1-10]": {"migration_barrier_eV": {"r²SCAN": 1.63, "PBEsol": 1.63, "RPBE": 1.43}}, "along [33-2]": {"migration_barrier_eV": {"r²SCAN": 2.51, "PBEsol": 2.45, "RPBE": 2.1}}, "segregation_energy_eV_negative_if_bound": {"r²SCAN": -1.52, "PBEsol": -1.62, "RPBE": -1.33}, "easiest_top_over_the_lowest_state_in_the_perfect_crystal_eV": {"r²SCAN": 0.1, "PBEsol": 0.01, "RPBE": 0.1}, "easiest_direction_less_the_perfect_crystal_eV": {"r²SCAN": -0.46, "PBEsol": -0.23, "RPBE": -0.3}, "agreement": "The methods agree on the sign. In r²SCAN, PBEsol and RPBE the migration barrier is lower along the boundary. They span 0.23 eV, or 50% of the largest.", "with_the_segregation_energy_counted": {"about": "That difference plus the segregation energy is the change in the activation energy of the flux that this defect carries, while it's dilute and in equilibrium with the perfect crystal. A strongly bound one soon fills its sites, and then gains less. Another defect may carry more.", "easiest_direction_less_the_perfect_crystal_eV": {"r²SCAN": -1.98, "PBEsol": -1.85, "RPBE": -1.63}, "agreement": "The methods agree on the sign. In r²SCAN, PBEsol and RPBE that flux has a lower activation energy along the boundary. They span 0.35 eV, or 18% of the largest."}, "log10_rates": {"about": "The common logarithm of (kT/h) exp(−E/kT), per second, with that migration barrier as E. The prefactor is assumed, and entropies and correlation are left out, so it may be off by a few powers of ten. It's for a defect that is already there.", "at_100_C": {"easiest direction": {"r²SCAN": -9.1, "PBEsol": -9.1, "RPBE": -6.4, "spread": 2.7}, "perfect crystal": {"r²SCAN": -15.2, "PBEsol": -12.2, "RPBE": -10.5, "spread": 4.7}}, "at_400_C": {"easiest direction": {"r²SCAN": 0.9, "PBEsol": 0.9, "RPBE": 2.4, "spread": 1.5}, "perfect crystal": {"r²SCAN": -2.4, "PBEsol": -0.8, "RPBE": 0.2, "spread": 2.6}}}}, "structures": {"of": "S in place of Si, with one Si vacancy, at the boundary, relaxed in r²SCAN", "cell_A": [[9.3966, 6.233, 0.0], [-5.638, 6.233, 0.0], [0.0, 0.0, 24.167]], "boundary_at_z_A": 12.08, "symbols": "Co Co Co Co Co Co Si Si Si Si Si Si Si Si Si Si Si Si Si Si Si Si Si Si Si Si Co Co Co Co Co Co Co Co Co Co Co Co Co Co Co Co Co Co Co Co Co Co Co Co Co Co Co Co Co Co Co Co Co Co Co Co Co Co Co Co Co Co Co Co Co Co Co Co Co Co Co Co Co Co Si Si Si Si Si Si Si Si Si Si Si Si Si Si Si Si Si Si Si Si Si Si Si Si Si Si Si Si Si Si Si Si Si Si Si Si Si Si Si Si Si Si Si Si Si Si Si Si Si Si Si Si Si Si Si Si Si Si Si Si Si Si Si Si Si Si Si Si Si Si Si Si Si Si Si Si Si Si Si Si Si Si Si Si Si Si Si Si Si Si Si Si Si Si Si Si Si Si S", "lowest_form_A": [[7.51, 2.23, 22.85], [1.81, 0.6, 24.09], [5.7, 0.65, 24.14], [9.39, 8.46, 22.85], [3.69, 6.83, 24.09], [7.58, 6.89, 24.14], [5.77, 3.02, 0.04], [1.75, 3.0, 0.04], [3.74, 4.72, 1.1], [7.53, 4.78, 1.14], [3.75, 0.21, 1.38], [7.53, 0.15, 1.49], [1.9, 6.19, 22.57], [3.75, 0.09, 22.69], [7.52, 4.69, 23.04], [3.75, 4.53, 23.04], [7.65, 9.26, 0.04], [3.63, 9.23, 0.04], [5.62, 10.95, 1.1], [9.41, 11.02, 1.14], [5.63, 6.44, 1.38], [9.41, 6.39, 1.49], [3.78, 12.42, 22.57], [5.63, 6.33, 22.69], [9.4, 10.92, 23.04], [5.63, 10.76, 23.04], [5.64, 4.11, 2.04], [1.87, 4.05, 2.06], [3.76, 1.21, 3.46], [7.51, 1.22, 3.49], [3.76, 4.64, 5.27], [7.51, 4.64, 5.28], [1.89, 1.77, 6.75], [5.64, 1.78, 6.79], [5.62, 5.2, 8.53], [1.91, 5.2, 8.55], [7.5, 2.38, 10.04], [3.77, 2.28, 10.07], [1.87, 4.03, 10.78], [7.6, 5.68, 12.02], [3.67, 5.58, 12.08], [3.84, 2.06, 14.06], [7.5, 2.14, 14.03], [5.64, 5.02, 15.52], [1.9, 4.99, 15.54], [5.65, 1.59, 17.31], [1.89, 1.58, 17.32], [7.52, 4.49, 18.8], [3.76, 4.47, 18.84], [3.76, 1.05, 20.58], [7.52, 1.06, 20.59], [1.85, 3.91, 22.08], [5.66, 3.96, 22.09], [7.52, 10.35, 2.04], [3.75, 10.28, 2.06], [5.64, 7.45, 3.46], [9.4, 7.45, 3.49], [5.64, 10.87, 5.27], [9.4, 10.88, 5.28], [3.75, 7.99, 6.74], [7.51, 8.01, 6.77], [7.53, 11.44, 8.53], [3.75, 11.43, 8.52], [9.42, 8.58, 10.0], [5.63, 8.57, 9.99], [3.76, 10.27, 10.76], [9.44, 11.84, 12.08], [5.55, 11.82, 12.03], [5.57, 8.33, 14.05], [9.42, 8.4, 14.14], [7.5, 11.24, 15.5], [3.74, 11.22, 15.54], [7.5, 7.83, 17.31], [3.75, 7.82, 17.31], [9.39, 10.72, 18.79], [5.64, 10.7, 18.83], [5.64, 7.28, 20.58], [9.4, 7.3, 20.58], [3.73, 10.14, 22.08], [7.54, 10.19, 22.09], [5.64, 1.8, 2.29], [1.88, 1.77, 2.3], [3.77, 3.5, 3.29], [7.51, 3.5, 3.3], [1.88, 5.2, 4.06], [5.64, 5.2, 4.06], [1.89, 0.66, 4.74], [5.64, 0.67, 4.76], [3.77, 2.33, 5.56], [7.51, 2.34, 5.57], [1.89, 4.08, 6.46], [5.63, 4.07, 6.46], [3.75, 5.75, 7.27], [7.52, 5.75, 7.27], [7.53, 1.22, 8.01], [3.76, 1.21, 7.99], [1.9, 2.88, 8.7], [5.64, 2.91, 8.77], [7.42, 4.68, 9.75], [3.85, 4.62, 9.76], [5.56, 6.25, 10.63], [1.87, 1.56, 10.95], [5.67, 1.67, 10.98], [3.53, 3.23, 12.12], [7.76, 3.32, 12.08], [1.89, 1.43, 13.21], [5.62, 6.04, 13.43], [1.94, 6.01, 13.56], [3.8, 4.4, 14.35], [7.5, 4.46, 14.31], [5.66, 2.76, 15.39], [1.94, 2.72, 15.35], [7.53, 1.02, 16.07], [3.77, 1.01, 16.12], [7.51, 5.58, 16.79], [3.77, 5.56, 16.81], [5.64, 3.91, 17.63], [1.89, 3.89, 17.63], [7.52, 2.17, 18.5], [3.77, 2.16, 18.51], [5.65, 0.49, 19.32], [1.87, 0.49, 19.32], [1.87, 5.04, 20.02], [5.64, 5.04, 20.03], [7.51, 3.38, 20.75], [3.76, 3.34, 20.82], [1.95, 1.62, 21.76], [5.56, 1.64, 21.78], [7.52, 8.04, 2.29], [3.76, 8.0, 2.29], [5.65, 9.73, 3.29], [9.39, 9.73, 3.3], [3.76, 11.43, 4.06], [7.52, 11.44, 4.07], [3.76, 6.89, 4.74], [7.51, 6.9, 4.76], [5.64, 8.56, 5.56], [9.4, 8.57, 5.57], [3.76, 10.29, 6.46], [7.52, 10.31, 6.46], [5.63, 11.98, 7.27], [9.43, 11.99, 7.28], [9.4, 7.44, 7.96], [5.62, 7.45, 7.99], [3.74, 9.08, 8.74], [7.51, 9.14, 8.75], [9.34, 10.89, 9.71], [5.71, 10.86, 9.69], [9.36, 6.31, 10.49], [7.53, 12.39, 10.62], [2.02, 6.36, 10.56], [7.5, 7.96, 10.95], [5.46, 9.45, 12.07], [9.51, 9.46, 12.12], [7.52, 7.75, 13.18], [3.73, 7.72, 12.93], [7.45, 12.14, 13.41], [3.74, 12.31, 13.56], [5.61, 10.63, 14.34], [9.4, 10.68, 14.36], [7.49, 8.96, 15.33], [3.73, 8.92, 15.3], [9.4, 7.25, 16.12], [5.62, 7.26, 16.09], [9.4, 11.8, 16.77], [5.63, 11.79, 16.8], [7.51, 10.13, 17.61], [3.76, 10.12, 17.61], [9.4, 8.4, 18.49], [5.63, 8.4, 18.5], [7.52, 6.73, 19.32], [3.75, 6.73, 19.32], [3.75, 11.28, 20.02], [7.52, 11.27, 20.03], [9.39, 9.61, 20.75], [5.64, 9.57, 20.82], [3.83, 7.85, 21.76], [7.44, 7.88, 21.77], [5.68, 1.42, 13.14]], "top_of_the_easiest_route_A": [[7.51, 2.23, 22.85], [1.81, 0.6, 24.09], [5.7, 0.65, 24.14], [9.39, 8.46, 22.85], [3.69, 6.83, 24.09], [7.58, 6.89, 24.14], [5.77, 3.02, 0.04], [1.75, 3.0, 0.04], [3.74, 4.72, 1.1], [7.53, 4.78, 1.14], [3.75, 0.21, 1.38], [7.53, 0.15, 1.49], [1.9, 6.19, 22.57], [3.75, 0.09, 22.69], [7.52, 4.69, 23.04], [3.75, 4.53, 23.04], [7.65, 9.26, 0.04], [3.63, 9.23, 0.04], [5.62, 10.95, 1.1], [9.41, 11.02, 1.14], [5.63, 6.44, 1.38], [9.41, 6.39, 1.49], [3.78, 12.42, 22.57], [5.63, 6.33, 22.69], [9.4, 10.92, 23.04], [5.63, 10.76, 23.04], [5.64, 4.11, 2.03], [1.87, 4.04, 2.06], [3.76, 1.2, 3.46], [7.51, 1.2, 3.49], [3.75, 4.61, 5.26], [7.51, 4.62, 5.28], [1.88, 1.71, 6.73], [5.61, 1.74, 6.78], [5.6, 5.14, 8.53], [1.86, 5.16, 8.53], [7.51, 2.3, 9.99], [3.62, 2.22, 10.06], [1.94, 4.03, 10.86], [7.57, 5.58, 12.04], [3.77, 5.64, 12.09], [3.72, 2.2, 14.08], [7.53, 2.22, 14.16], [5.66, 5.06, 15.54], [1.88, 5.05, 15.58], [5.63, 1.63, 17.33], [1.89, 1.62, 17.36], [7.53, 4.51, 18.8], [3.77, 4.5, 18.85], [3.76, 1.06, 20.59], [7.52, 1.08, 20.59], [1.85, 3.91, 22.08], [5.66, 3.96, 22.09], [7.52, 10.34, 2.03], [3.75, 10.28, 2.06], [5.64, 7.43, 3.46], [9.39, 7.44, 3.49], [5.64, 10.84, 5.27], [9.39, 10.86, 5.28], [3.75, 7.95, 6.73], [7.51, 7.96, 6.77], [7.54, 11.38, 8.56], [3.75, 11.37, 8.53], [9.49, 8.4, 9.94], [5.62, 8.47, 10.0], [3.74, 10.14, 10.76], [9.48, 12.03, 12.06], [5.58, 11.72, 11.96], [5.64, 8.4, 14.1], [9.4, 8.4, 14.21], [7.5, 11.31, 15.51], [3.8, 11.3, 15.54], [7.52, 7.87, 17.33], [3.77, 7.86, 17.34], [9.4, 10.75, 18.79], [5.64, 10.73, 18.84], [5.64, 7.3, 20.59], [9.4, 7.31, 20.59], [3.73, 10.14, 22.08], [7.54, 10.2, 22.09], [5.63, 1.8, 2.29], [1.88, 1.76, 2.29], [3.77, 3.48, 3.28], [7.5, 3.48, 3.3], [1.87, 5.18, 4.06], [5.63, 5.19, 4.06], [1.88, 0.63, 4.73], [5.62, 0.64, 4.75], [3.75, 2.3, 5.55], [7.5, 2.31, 5.56], [1.87, 4.04, 6.44], [5.62, 4.04, 6.45], [3.73, 5.71, 7.26], [7.5, 5.7, 7.28], [7.5, 1.16, 7.95], [3.74, 1.15, 7.98], [1.88, 2.88, 8.65], [5.58, 2.85, 8.76], [7.42, 4.57, 9.68], [3.79, 4.56, 9.7], [7.46, 0.03, 10.53], [5.66, 6.13, 10.62], [5.59, 1.69, 10.95], [3.81, 3.33, 12.12], [7.57, 3.22, 12.12], [5.65, 1.58, 13.21], [1.79, 2.05, 13.03], [5.68, 6.08, 13.49], [1.87, 6.1, 13.57], [3.78, 4.51, 14.39], [7.55, 4.52, 14.34], [5.62, 2.78, 15.36], [1.89, 2.78, 15.41], [7.52, 1.07, 16.14], [3.75, 1.08, 16.1], [7.53, 5.62, 16.8], [3.77, 5.61, 16.83], [5.64, 3.94, 17.63], [1.89, 3.94, 17.64], [7.52, 2.2, 18.51], [3.77, 2.2, 18.53], [5.65, 0.52, 19.32], [1.88, 0.52, 19.35], [1.88, 5.06, 20.03], [5.65, 5.06, 20.04], [7.51, 3.4, 20.75], [3.77, 3.36, 20.82], [1.95, 1.63, 21.77], [5.56, 1.65, 21.78], [7.52, 8.03, 2.29], [3.76, 8.0, 2.3], [5.64, 9.72, 3.28], [9.38, 9.72, 3.3], [3.76, 11.41, 4.06], [7.51, 11.42, 4.07], [3.76, 6.86, 4.72], [7.51, 6.87, 4.75], [5.64, 8.53, 5.55], [9.39, 8.54, 5.56], [3.75, 10.26, 6.44], [7.51, 10.26, 6.47], [5.64, 11.93, 7.28], [9.39, 11.94, 7.29], [9.4, 7.36, 7.92], [5.62, 7.38, 7.95], [3.76, 9.04, 8.68], [7.55, 9.08, 8.76], [9.35, 10.72, 9.81], [5.72, 10.77, 9.7], [9.29, 6.17, 10.55], [7.6, 12.24, 10.69], [3.74, 7.75, 10.93], [7.56, 7.91, 10.95], [5.55, 9.42, 12.1], [7.56, 7.79, 13.18], [3.74, 7.74, 13.22], [7.48, 12.35, 13.44], [3.82, 12.39, 13.53], [5.65, 10.73, 14.29], [9.39, 10.71, 14.23], [7.51, 9.03, 15.34], [3.78, 9.02, 15.37], [9.41, 7.3, 16.16], [5.65, 7.31, 16.13], [9.38, 11.84, 16.76], [5.66, 11.84, 16.82], [7.52, 10.18, 17.61], [3.77, 10.17, 17.63], [9.4, 8.44, 18.52], [5.65, 8.43, 18.52], [7.53, 6.76, 19.32], [3.76, 6.75, 19.33], [3.76, 11.29, 20.04], [7.53, 11.3, 20.04], [9.39, 9.63, 20.75], [5.65, 9.59, 20.82], [3.83, 7.86, 21.76], [7.44, 7.88, 21.78], [1.81, 1.36, 10.97]]}, "run_times": ["search for forms and paths on the learned potential PET-MAD, 2 runs (179 atoms): 55 to 17,417 s each on 16 vCPUs (AMD EPYC, AMD EPYC 9755).", "r²SCAN relaxations of forms, paths and saddles in the DFT code, 83 runs (95 to 179 atoms): 227 to 6,682 s each on 8 vCPUs (AMD EPYC, Intel Xeon).", "search for forms and paths on the learned potential PET-MAD, 13 runs (95 to 179 atoms): 3 to 990 s each on 8 vCPUs (AMD EPYC, AMD EPYC 9755, Intel Xeon).", "force constants on the learned potential PET-MAD, from which DFT's optimiser starts, 7 runs (179 atoms): 62 to 121 s each on 8 vCPUs (AMD EPYC, Intel Xeon).", "r²SCAN relaxations of forms, paths and saddles in the DFT code, 7 runs (179 atoms): 13 to 26 s each on one H100.", "r²SCAN single point, with a search for lower electronic states, in the DFT code, 11 runs (179 atoms): 756 to 1,807 s each on 16 vCPUs (AMD EPYC, AMD EPYC 9755, Intel Xeon, Intel Xeon 6975P-C).", "r²SCAN single point, with a search for lower electronic states, in the DFT code, in which at least one calculation stopped for want of memory (179 atoms): 986 s on 16 vCPUs (AMD EPYC).", "r²SCAN single point, with a search for lower electronic states, in the DFT code, 5 runs (179 to 180 atoms): 63 to 129 s each on one H100.", "PBEsol stresses of the perfect crystal, for its lattice, in the DFT code (3 atoms): 6 s on 16 vCPUs (AMD EPYC).", "PBEsol single point, with a search for lower electronic states, in the DFT code, 7 runs (179 to 180 atoms): 25 to 46 s each on one H100.", "RPBE stresses of the perfect crystal, for its lattice, in the DFT code (3 atoms): 6 s on 16 vCPUs (AMD EPYC).", "RPBE single point, with a search for lower electronic states, in the DFT code, 6 runs (179 atoms): 25 to 37 s each on one H100.", "RPBE single point, with a search for lower electronic states, in the DFT code (180 atoms): 26 s on one H200.", "r²SCAN single point, with a search for lower electronic states, in the DFT code, 4 runs (95 to 96 atoms): 340 to 771 s each on 8 vCPUs (AMD EPYC, AMD EPYC 9755, Intel Xeon).", "PBEsol single point, with a search for lower electronic states, in the DFT code, 4 runs (95 to 96 atoms): 149 to 298 s each on 8 vCPUs (AMD EPYC, Intel Xeon).", "RPBE single point, with a search for lower electronic states, in the DFT code, 4 runs (95 to 96 atoms): 137 to 380 s each on 8 vCPUs (AMD EPYC, Intel Xeon)."]}